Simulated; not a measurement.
{"series": "A film of Hf₀.₅Zr₀.₅O₂, 8 cation planes thick, at the polar bulk's lattice, between RuAl(110) electrodes", "what_changes": "the film's phase, on a face of the fluorite's cube", "about": "These values are gathered from the members' own records, and the series may have further members that aren't given here. A pair of members is compared in the methods that have both. The methods disagree on it if two put it in opposite orders, each by more than any stated margin, and it's otherwise too close to tell if one is within that margin. Signs are counted likewise. A percentage is null where the mean size is within the margin. Agreement between methods doesn't show that they're right.", "quantities": [{"quantity": "the mean of the two faces' electron barriers, with HSE06's band edges, in eV", "methods_and_checks": ["Each is a shorted, periodic stack at 0 K, relaxed in r²SCAN+rVV10 in VASP from one domain, with interfaces that the learned potential PET-MAD proposed. The other methods are single points on that structure. The electrodes are strained onto the film, by amounts and in cells that can differ between members. An alloy is one ordered arrangement. A stack with an electrode of pure Fe, Co or Ni has collinear spin, and any other has no spin, even if it's magnetic. A barrier is the distance from the Fermi level to the film's band edge, extrapolated to its outermost cations along the straight line of the electrostatic potential at its middle's atoms, whose slope is the field. In a polar (001) fluorite that line is fitted with a tail from each face, which falls to 31% a plane, so its field is the one that the middle would have without the faces' distortions. The values with HSE06's edges are r²SCAN+rVV10's, moved by HSE06's shift of the edge in the film's bulk, so for one bulk their changes are r²SCAN+rVV10's own. These ideal interfaces miss our marks against measured ones, which are rough, oxidised and full of defects. Our 52 barriers with HSE06's edges are a mean of 0.6 eV (28%) off, counting three that we couldn't calculate as wholly wrong, and their changes between electrodes 0.47 eV (94%), with 71% of signs right. In GaN the Fermi level always came out too near the valence band, by up to 1.2 eV. In our own tests, HSE06 in the whole stack differed from its edges alone by a mean of 0.15 eV, and by up to 0.7 (25%). An electrode twice as thick moved two stacks' barriers by up to 0.07 eV (3%), and Quantum ESPRESSO matched VASP's PBEsol barriers to a mean of 0.01 eV (under 1%). Faces of nearly the same energy can have very different barriers, and the search can miss a lower one. Between HfO₂, Hf₀.₅Zr₀.₅O₂ and ZrO₂ on one electrode, beyond the usual shift between those films, 30% of the barriers differed by over 0.25 eV (14% of their mean), and the worst by 2.5 eV, which can reverse the change on switching. So such a difference may come from the face that was found, and not from the film or electrode."], "members": [{"member": "monoclinic (P2₁/c)", "HSE06's edges on r²SCAN+rVV10's line-up": 1.67}, {"member": "polar (Pca2₁)", "note": "The film is reconstructed at a face, which can move a barrier by several tenths of an eV.", "HSE06's edges on r²SCAN+rVV10's line-up": 2.08}, {"member": "tetragonal (P4₂/nmc)", "HSE06's edges on r²SCAN+rVV10's line-up": 1.74}]}, {"quantity": "the mean of the two faces' electron barriers, in eV", "methods_and_checks": ["Each is a shorted, periodic stack at 0 K, relaxed in r²SCAN+rVV10 in VASP from one domain, with interfaces that the learned potential PET-MAD proposed. The other methods are single points on that structure. The electrodes are strained onto the film, by amounts and in cells that can differ between members. An alloy is one ordered arrangement. A stack with an electrode of pure Fe, Co or Ni has collinear spin, and any other has no spin, even if it's magnetic. A barrier is the distance from the Fermi level to the film's band edge, extrapolated to its outermost cations along the straight line of the electrostatic potential at its middle's atoms, whose slope is the field. In a polar (001) fluorite that line is fitted with a tail from each face, which falls to 31% a plane, so its field is the one that the middle would have without the faces' distortions. These ideal interfaces miss our marks against measured ones, which are rough, oxidised and full of defects. Our 52 barriers with HSE06's edges are a mean of 0.6 eV (28%) off, counting three that we couldn't calculate as wholly wrong, and their changes between electrodes 0.47 eV (94%), with 71% of signs right. In GaN the Fermi level always came out too near the valence band, by up to 1.2 eV. In our own tests, HSE06 in the whole stack differed from its edges alone by a mean of 0.15 eV, and by up to 0.7 (25%). An electrode twice as thick moved two stacks' barriers by up to 0.07 eV (3%), and Quantum ESPRESSO matched VASP's PBEsol barriers to a mean of 0.01 eV (under 1%). Faces of nearly the same energy can have very different barriers, and the search can miss a lower one. Between HfO₂, Hf₀.₅Zr₀.₅O₂ and ZrO₂ on one electrode, beyond the usual shift between those films, 30% of the barriers differed by over 0.25 eV (14% of their mean), and the worst by 2.5 eV, which can reverse the change on switching. So such a difference may come from the face that was found, and not from the film or electrode."], "members": [{"member": "monoclinic (P2₁/c)", "r²SCAN+rVV10": 1.28, "PBEsol": 1.05, "LDA": 0.99, "RPBE": 1.14, "TASK": 1.63}, {"member": "polar (Pca2₁)", "note": "The film is reconstructed at a face, which can move a barrier by several tenths of an eV.", "r²SCAN+rVV10": 1.66, "PBEsol": 1.41, "LDA": 1.36, "RPBE": 1.48, "TASK": 2.01}, {"member": "tetragonal (P4₂/nmc)", "r²SCAN+rVV10": 1.3, "PBEsol": 1.07, "LDA": 1.0, "RPBE": 1.12, "TASK": 1.58}], "agreement": {"margin": 0.05, "all methods": {"on_each_member's_sign": {"agree": 3, "disagree": 0}, "on_each_pair's_order": {"agree": 2, "disagree": 0, "too_close_to_tell": 1}}, "PBEsol against r²SCAN+rVV10": {"on_each_member's_sign": {"agree": 3, "disagree": 0}, "on_each_pair's_order": {"agree": 2, "disagree": 0, "too_close_to_tell": 1}, "mean_difference": -0.237, "mean_absolute_difference_as_percent_of_the_mean_size": 16.7, "mean_absolute_difference_in_changes_between_members_as_percent_of_their_mean_size": 5.3}, "LDA against r²SCAN+rVV10": {"on_each_member's_sign": {"agree": 3, "disagree": 0}, "on_each_pair's_order": {"agree": 2, "disagree": 0, "too_close_to_tell": 1}, "mean_difference": -0.297, "mean_absolute_difference_as_percent_of_the_mean_size": 21.0, "mean_absolute_difference_in_changes_between_members_as_percent_of_their_mean_size": 2.6}, "RPBE against r²SCAN+rVV10": {"on_each_member's_sign": {"agree": 3, "disagree": 0}, "on_each_pair's_order": {"agree": 2, "disagree": 0, "too_close_to_tell": 1}, "mean_difference": -0.167, "mean_absolute_difference_as_percent_of_the_mean_size": 11.8, "mean_absolute_difference_in_changes_between_members_as_percent_of_their_mean_size": 10.5}, "TASK against r²SCAN+rVV10": {"on_each_member's_sign": {"agree": 3, "disagree": 0}, "on_each_pair's_order": {"agree": 2, "disagree": 0, "too_close_to_tell": 1}, "mean_difference": 0.327, "mean_absolute_difference_as_percent_of_the_mean_size": 23.1, "mean_absolute_difference_in_changes_between_members_as_percent_of_their_mean_size": 18.4}}}, {"quantity": "the energy over the polar capacitor's, in meV per formula unit", "methods_and_checks": ["Each is a shorted, periodic stack at 0 K, relaxed in r²SCAN+rVV10 in VASP from one domain, with interfaces that the learned potential PET-MAD proposed. The other methods are single points on that structure. The electrodes are strained onto the film, by amounts and in cells that can differ between members. An alloy is one ordered arrangement. A stack with an electrode of pure Fe, Co or Ni has collinear spin, and any other has no spin, even if it's magnetic. These energies have no measured values to be checked against. Faces of nearly the same energy can have very different barriers, and the search can miss a lower one. Between HfO₂, Hf₀.₅Zr₀.₅O₂ and ZrO₂ on one electrode, beyond the usual shift between those films, 30% of the barriers differed by over 0.25 eV (14% of their mean), and the worst by 2.5 eV, which can reverse the change on switching. So such a difference may come from the face that was found, and not from the film or electrode."], "members": [{"member": "monoclinic (P2₁/c)", "r²SCAN+rVV10": -21.36, "PBEsol": -38.27, "LDA": -23.42, "RPBE": -85.45}, {"member": "tetragonal (P4₂/nmc)", "r²SCAN+rVV10": 58.38, "PBEsol": 55.86, "LDA": 48.87, "RPBE": 66.07}], "agreement": {"margin": 3.0, "all methods": {"on_each_member's_sign": {"agree": 2, "disagree": 0}, "on_each_pair's_order": {"agree": 1, "disagree": 0}}, "PBEsol against r²SCAN+rVV10": {"on_each_member's_sign": {"agree": 2, "disagree": 0}, "on_each_pair's_order": {"agree": 1, "disagree": 0}, "mean_difference": -9.72, "mean_absolute_difference_as_percent_of_the_mean_size": 24.4, "mean_absolute_difference_in_changes_between_members_as_percent_of_their_mean_size": 18.0}, "LDA against r²SCAN+rVV10": {"on_each_member's_sign": {"agree": 2, "disagree": 0}, "on_each_pair's_order": {"agree": 1, "disagree": 0}, "mean_difference": -5.79, "mean_absolute_difference_as_percent_of_the_mean_size": 14.5, "mean_absolute_difference_in_changes_between_members_as_percent_of_their_mean_size": 9.3}, "RPBE against r²SCAN+rVV10": {"on_each_member's_sign": {"agree": 2, "disagree": 0}, "on_each_pair's_order": {"agree": 1, "disagree": 0}, "mean_difference": -28.2, "mean_absolute_difference_as_percent_of_the_mean_size": 90.0, "mean_absolute_difference_in_changes_between_members_as_percent_of_their_mean_size": 90.0}}}]}